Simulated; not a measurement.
{"material": "R-3m Al₄C₃(0001) on I4/mmm Bi₂O₂Te(112)", "family": "junctions of semiconductors and insulators", "design": {"substrate": "Bi2O2Te", "film": "Al4C3", "fit": 1}, "method": "One abrupt interface between two stoichiometric slabs in vacuum, at 0 K, with the film strained to the substrate. Indices are on the axes of each space group's standard setting. Each crystal was relaxed beforehand in r²SCAN+rVV10 in VASP. The learned potential PET-MAD ranked its faces and endings, and with D3 chose the arrangement, and but for magnetic metals and some other magnets set the film's thinning and inner displacements and each slab's far face, which DFT holds as they are. r²SCAN+rVV10 in our DFT code (PAW, 480 eV, dipole correction) relaxed up to 6 Å on each side of the interface, and the same atoms of each slab alone, for up to three pairs of endings. The values are those of the pair with the highest work of separation less the cost of its two cuts, which is the potential's less what the bare slabs gain in DFT. Band edges are those of the unstrained bulk crystals in HSE06, plus any spin–orbit shift, lined up by the atoms' potentials in each slab's middle, and followed to the interface along any field there. The spin–orbit shifts of Bi₂O₂Te are HSE06's own, on that build. They're how far the whole zone's edges move, against the mean potential, when the coupling is turned on.", "check_against_measurements": {"summary": "The valence offsets were compared with published measurements on 103 pairs, whatever face was measured, and the conduction offsets on 40, many of them derived from measured gaps. They were 0.91 and 0.93 eV off (root mean square). Half of the valence offsets were within 0.38 eV, but 19 missed by over 1 eV, and the worst by 3.9 eV. Sorted afterwards, those with a face that is said to be made neutral by a partly filled plane, or with a warning of a field, did no better than predicting no change, and those with a gap of over 6 eV were about 1.2 eV off. The work and the dipole are unchecked. About a fifth of the library was added after this comparison: most of its magnets, ordered alloys and semimetals, every crystal of over 24 atoms, and those with Pr, Nd or a noble gas.", "properties": {"valence offset": {"bar": "missed, with a mean error in a change of 0.92 eV, against a bar of 0.35 and 1.76 for predicting no change", "least_change_taken_as_resolved": "0.95 eV"}, "conduction offset": {"bar": "missed, with a mean error in a change of 0.70 eV, against a bar of 0.35 and 1.42 for predicting no change", "least_change_taken_as_resolved": "0.95 eV"}}}, "known_limit": "Our DFT code often warns that a k-mesh, which is shifted off Γ, lacks the crystal's symmetry. For 107 bulk crystals with that warning, the HSE06 gaps were within 0.1 eV of VASP's. Its effect on the slabs is untested.", "warnings": ["Nothing tests how far the two crystals would react in time, or whether this interface could be grown. Other faces, endings or oxygen contents can give very different values."], "caution": "Some of these results are doubtful; see the notes after them.", "substrate": {"formula": "Bi2O2Te", "space_group": "I4/mmm", "lattice_lengths_A": [3.98, 3.98, 12.696], "face": "(112)", "cells_in_the_ending": 1, "outer_planes_before_relaxing": "Bi, O₂Te at 0.8 Å, Bi at 1.6 Å, Bi at 2.6 Å", "on_the_relaxed_bare_face": "each element's outermost atom lies at a depth of 0.0 Å for Bi, 0.3 Å for Te and 0.5 Å for O", "hse06_gap_eV": 0.1, "r2scan_rvv10_gap_without_spin_orbit_coupling_eV": 0.18, "spin_orbit_coupling_included": true, "bare_ionisation_energy_eV": 4.63, "bare_electron_affinity_eV": 4.53}, "film": {"formula": "Al4C3", "space_group": "R-3m", "lattice_lengths_A": [3.33, 3.33, 24.898], "face": "(0001)", "cells_in_the_ending": 1, "outer_planes_before_relaxing": "Al, C at 0.3 Å, Al at 2.2 Å", "on_the_relaxed_bare_face": "each element's outermost atom lies at a depth of 0.0 Å for Al and 0.2 Å for C", "note": "The lattice lengths are the unstrained crystal's, and the bare levels the strained film's.", "hse06_gap_eV": 2.14, "r2scan_rvv10_gap_without_spin_orbit_coupling_eV": 1.67, "spin_orbit_coupling_included": false, "bare_ionisation_energy_eV": 4.8, "bare_electron_affinity_eV": 2.66}, "fit": "4 cells of Al₄C₃(0001) on 1 of Bi₂O₂Te(112), with [10-10] along [1-10], in 39.1 Å² and 129 atoms; the film is strained by +4.2% and −2.4% in the plane and −0.1% along its normal", "values": {"valence_offset_eV": -0.38, "conduction_offset_eV": 1.67, "work_of_separation_J_per_m2": 0.64, "shortest_distance_across_A": 1.91, "interface_dipole_eV": -0.21, "alignment": "straddling (type I), with the lower conduction edge in Bi₂O₂Te and the higher valence edge in Bi₂O₂Te"}, "standard_errors": {}, "definitions": {"valence_offset_eV": "The film's valence edge less the substrate's.", "conduction_offset_eV": "The film's conduction edge less the substrate's.", "work_of_separation_J_per_m2": "The energy to part the interface into two relaxed slabs, with the film still strained.", "shortest_distance_across_A": "The shortest distance between an atom of the substrate and one of the film.", "interface_dipole_eV": "How far joining raises the film's levels against the substrate's, from where a common vacuum level puts them."}, "search": ["the learned potential PET-MAD, with D3's dispersion, relaxed 32 placings, and has a work of separation of 0.70 J/m² for this one", "Bi₂O₂Te ends, before relaxing and in one cell of its face, in Bi, O₂Te at 0.8 Å, Bi at 1.6 Å, Bi at 2.6 Å", "Al₄C₃ ends, before relaxing and in one cell of its face, in Al, C at 0.3 Å, Al at 2.2 Å"], "other_endings": [], "bonding": "shortest distance across 1.91 Å (Al–O, the film's atom first); contacts within 1.17 times their covalent radii and 0.7 Å of both atoms' shortest: Al–O 2.6 per nm² at 1.91 Å, C–Bi 2.6 per nm² at 2.49 Å, Al–Bi 5.1 per nm² at 3.00–3.11 Å", "structure": {"cell_A": [[5.628, 0.0, 0.0], [0.0, 6.944, 0.0], [0.0, 0.0, 60.48]], "symbols": "Bi O O Te Bi Bi O O Te Bi Bi O O Te Bi Bi O O Te Bi Bi O O Te Bi Bi O O Te Bi Bi O O Te Bi Bi O O Te Bi Bi O O Te Bi Al C Al C Al C Al Al C Al C Al C Al Al C Al C Al C Al Al C Al C Al C Al Al C Al C Al C Al Al C Al C Al C Al Al C Al C Al C Al Al C Al C Al C Al Al C Al C Al C Al Al C Al C Al C Al Al C Al C Al C Al Al C Al C Al C Al", "substrate_atoms": 45, "positions_from_the_learned_potential_A": [[2.81, 0.49, 6.95], [4.14, 5.73, 7.39], [1.48, 5.73, 7.39], [5.62, 2.13, 7.21], [2.81, 4.11, 8.08], [5.63, 6.27, 8.92], [1.43, 4.5, 9.85], [4.2, 4.5, 9.85], [2.81, 1.05, 9.84], [5.63, 2.87, 10.58], [2.81, 5.06, 11.62], [4.22, 3.37, 12.41], [1.41, 3.37, 12.41], [0.0, 6.84, 12.41], [2.81, 1.68, 13.2], [0.0, 3.92, 14.2], [1.41, 2.23, 14.98], [4.22, 2.23, 14.98], [2.81, 5.7, 14.98], [5.63, 0.54, 15.77], [2.81, 2.78, 16.77], [4.22, 1.09, 17.56], [1.41, 1.09, 17.56], [0.0, 4.56, 17.56], [2.81, 6.34, 18.35], [0.0, 1.64, 19.34], [1.41, 6.89, 20.13], [4.22, 6.89, 20.13], [2.81, 3.42, 20.13], [5.63, 5.2, 20.92], [2.81, 0.5, 21.91], [4.22, 5.75, 22.7], [1.41, 5.75, 22.7], [0.0, 2.28, 22.7], [2.85, 4.09, 23.45], [0.04, 6.27, 24.53], [1.42, 4.63, 25.23], [4.22, 4.54, 25.37], [2.77, 1.1, 25.17], [0.26, 2.87, 25.97], [2.96, 5.05, 27.14], [4.19, 3.57, 28.36], [1.63, 3.37, 27.6], [0.01, 6.92, 27.8], [2.97, 1.73, 28.29], [0.73, 3.75, 53.53], [4.43, 3.75, 53.3], [4.45, 3.75, 51.36], [0.67, 3.75, 50.36], [5.33, 5.48, 49.38], [5.34, 5.49, 47.47], [0.6, 3.75, 47.13], [5.36, 5.49, 45.32], [0.62, 3.75, 44.99], [0.66, 3.75, 43.07], [5.33, 5.49, 42.08], [1.55, 5.49, 41.09], [1.59, 5.49, 39.18], [5.29, 5.49, 38.84], [4.42, 0.28, 37.03], [5.31, 5.49, 36.69], [5.31, 5.48, 34.79], [4.34, 3.74, 33.8], [0.52, 3.81, 32.81], [0.58, 3.78, 30.9], [1.42, 2.04, 30.85], [0.73, 0.28, 53.53], [4.43, 0.27, 53.3], [4.45, 0.27, 51.36], [0.67, 0.27, 50.36], [5.33, 2.01, 49.38], [5.34, 2.02, 47.47], [0.6, 0.28, 47.13], [5.36, 2.02, 45.32], [0.62, 0.28, 44.99], [0.66, 0.28, 43.07], [5.33, 2.01, 42.08], [1.55, 2.02, 41.09], [1.59, 2.02, 39.18], [5.29, 2.02, 38.84], [4.42, 3.75, 37.03], [5.31, 2.01, 36.69], [5.33, 2.03, 34.78], [4.35, 0.29, 33.8], [0.59, 0.25, 32.91], [0.64, 0.27, 31.02], [1.49, 5.49, 30.65], [3.54, 5.48, 53.53], [1.62, 5.48, 53.3], [1.64, 5.48, 51.36], [3.48, 5.48, 50.36], [2.51, 0.27, 49.38], [2.53, 0.28, 47.47], [3.42, 5.49, 47.13], [2.55, 0.28, 45.32], [3.43, 5.49, 44.99], [3.48, 5.49, 43.07], [2.51, 0.28, 42.08], [4.37, 0.28, 41.09], [4.41, 0.28, 39.18], [2.48, 0.28, 38.84], [1.61, 2.02, 37.03], [2.49, 0.28, 36.69], [2.54, 0.27, 34.78], [1.55, 5.48, 33.83], [3.4, 5.44, 32.75], [3.42, 5.46, 30.8], [4.36, 3.79, 30.24], [3.54, 2.01, 53.53], [1.62, 2.01, 53.3], [1.64, 2.01, 51.36], [3.48, 2.01, 50.36], [2.51, 3.75, 49.38], [2.53, 3.75, 47.47], [3.42, 2.02, 47.13], [2.55, 3.75, 45.32], [3.43, 2.01, 44.99], [3.48, 2.01, 43.07], [2.51, 3.75, 42.08], [4.37, 3.75, 41.09], [4.41, 3.75, 39.18], [2.48, 3.75, 38.84], [1.61, 5.49, 37.03], [2.49, 3.75, 36.69], [2.5, 3.74, 34.78], [1.57, 2.03, 33.77], [3.44, 2.03, 32.75], [3.43, 2.0, 30.75], [4.39, 0.2, 30.63]], "relaxed_positions_A": [[2.81, 0.49, 6.95], [4.14, 5.73, 7.39], [1.48, 5.73, 7.39], [5.62, 2.13, 7.21], [2.81, 4.11, 8.08], [5.63, 6.27, 8.92], [1.43, 4.5, 9.85], [4.2, 4.5, 9.85], [2.81, 1.05, 9.84], [5.63, 2.87, 10.58], [2.81, 5.06, 11.62], [4.22, 3.37, 12.41], [1.41, 3.37, 12.41], [0.0, 6.84, 12.41], [2.81, 1.68, 13.2], [0.0, 3.92, 14.2], [1.41, 2.23, 14.98], [4.22, 2.23, 14.98], [2.81, 5.7, 14.98], [5.63, 0.54, 15.77], [2.81, 2.78, 16.77], [4.22, 1.09, 17.56], [1.41, 1.09, 17.56], [0.0, 4.56, 17.56], [2.81, 6.34, 18.35], [0.0, 1.64, 19.34], [1.41, 6.89, 20.13], [4.22, 6.89, 20.13], [2.81, 3.42, 20.13], [5.63, 5.2, 20.92], [2.81, 0.5, 21.91], [4.22, 5.75, 22.7], [1.41, 5.75, 22.7], [0.0, 2.28, 22.7], [2.86, 4.09, 23.47], [0.05, 6.29, 24.52], [1.43, 4.63, 25.24], [4.2, 4.55, 25.36], [2.75, 1.11, 25.15], [0.28, 2.9, 26.03], [2.99, 5.08, 27.13], [4.23, 3.58, 28.36], [1.68, 3.39, 27.62], [0.04, 6.92, 27.8], [3.03, 1.74, 28.32], [0.72, 3.75, 53.55], [4.42, 3.75, 53.33], [4.44, 3.75, 51.39], [0.66, 3.75, 50.39], [5.32, 5.49, 49.41], [5.33, 5.49, 47.5], [0.59, 3.76, 47.16], [5.35, 5.49, 45.35], [0.61, 3.76, 45.01], [0.65, 3.76, 43.1], [5.32, 5.49, 42.11], [1.54, 5.49, 41.12], [1.58, 5.49, 39.2], [5.28, 5.49, 38.87], [4.41, 0.28, 37.06], [5.3, 5.49, 36.72], [5.31, 5.48, 34.81], [4.34, 3.75, 33.81], [0.52, 3.81, 32.82], [0.59, 3.78, 30.91], [1.42, 2.04, 30.83], [0.72, 0.28, 53.55], [4.42, 0.28, 53.33], [4.44, 0.28, 51.39], [0.66, 0.28, 50.39], [5.32, 2.02, 49.41], [5.33, 2.02, 47.5], [0.59, 0.28, 47.16], [5.35, 2.02, 45.35], [0.61, 0.28, 45.01], [0.65, 0.28, 43.1], [5.32, 2.02, 42.11], [1.54, 2.02, 41.12], [1.58, 2.02, 39.2], [5.28, 2.02, 38.87], [4.41, 3.76, 37.06], [5.3, 2.02, 36.72], [5.32, 2.04, 34.81], [4.35, 0.29, 33.82], [0.59, 0.26, 32.92], [0.65, 0.28, 31.04], [1.49, 5.5, 30.65], [3.53, 5.49, 53.55], [1.61, 5.49, 53.33], [1.63, 5.49, 51.39], [3.47, 5.49, 50.39], [2.5, 0.28, 49.41], [2.52, 0.28, 47.5], [3.4, 5.49, 47.16], [2.54, 0.28, 45.35], [3.42, 5.49, 45.01], [3.47, 5.49, 43.1], [2.5, 0.28, 42.11], [4.35, 0.29, 41.12], [4.4, 0.28, 39.2], [2.47, 0.28, 38.87], [1.6, 2.02, 37.06], [2.48, 0.28, 36.72], [2.54, 0.28, 34.81], [1.55, 5.48, 33.84], [3.38, 5.43, 32.76], [3.42, 5.47, 30.81], [4.38, 3.8, 30.25], [3.53, 2.02, 53.55], [1.61, 2.02, 53.33], [1.63, 2.02, 51.39], [3.47, 2.02, 50.39], [2.5, 3.75, 49.41], [2.52, 3.76, 47.5], [3.4, 2.02, 47.16], [2.54, 3.76, 45.35], [3.42, 2.02, 45.01], [3.47, 2.02, 43.1], [2.5, 3.76, 42.11], [4.35, 3.76, 41.12], [4.4, 3.76, 39.2], [2.47, 3.76, 38.87], [1.6, 5.49, 37.06], [2.48, 3.76, 36.72], [2.49, 3.75, 34.81], [1.56, 2.04, 33.81], [3.42, 2.04, 32.77], [3.43, 2.0, 30.76], [4.4, 0.2, 30.64]], "largest_force_eV_per_A": 0.075}, "notes_on_the_results": {"warnings": ["Spin–orbit coupling may close or invert Bi₂O₂Te's gap, so its edges may be out by a few tenths of an eV.", "The comparison with measurements had no search of the whole zone, and took every spin–orbit shift from r²SCAN, so it doesn't test how the edges of Bi₂O₂Te are found here."]}, "run_times": ["structure search with the learned potential PET-MAD and D3 (129 atoms): 239 s on 16 vCPUs (AMD EPYC).", "r²SCAN+rVV10 potentials and edges of a bulk crystal in our DFT code, 2 runs (5 to 7 atoms): 5 s each on 16 vCPUs (AMD EPYC, Intel Xeon).", "HSE06 band edges of a bulk crystal in our DFT code, 2 runs (5 to 7 atoms): 6 to 17 s each on 16 vCPUs (AMD EPYC).", "r²SCAN+rVV10 relaxation of a slab in our DFT code, 3 runs (45 to 129 atoms): 36 to 453 s each on 16 vCPUs (AMD EPYC, Intel Xeon).", "r²SCAN+rVV10 single point of a slab in our DFT code, 3 runs (45 to 129 atoms): 42 to 283 s each on 16 vCPUs (Intel Xeon).", "HSE06 band edges of Bi₂O₂Te, at listed points and over the zone, in our DFT code (5 atoms): 12 s on 16 vCPUs (AMD EPYC).", "HSE06 band edges of Bi₂O₂Te over the zone, without and with spin–orbit coupling, each started from r²SCAN, in our DFT code (5 atoms): 234 s on 16 vCPUs (Intel Xeon).", "HSE06 band edges of Al₄C₃, at listed points and over the zone, in our DFT code (7 atoms): 10 s on 16 vCPUs (AMD EPYC)."]}